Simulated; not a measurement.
{"series": "Core-level shifts of Au in tetragonal SrTiO₃", "what_changes": "its site, its partner and the charge", "about": "These values are gathered from the members' own records, and the series may have further members that aren't given here. A pair of members is compared in the methods that have both. The methods disagree on it if two put it in opposite orders, each by more than any stated margin, and it's otherwise too close to tell if one is within that margin. Signs are counted likewise. A percentage is null where the mean size is within the margin. Agreement between methods doesn't show that they're right.", "quantities": [{"quantity": "its Au 4f shift, against the line of Au_Ti(-3) in the same crystal, in eV", "methods_and_checks": ["Each is a ΔSCF shift in VASP, with a whole core hole, on r²SCAN's structure in a cell of 130 sites, and is positive for a higher binding energy. A small v is a vacancy. This method missed its lab check: r²SCAN's shifts of hosts' atoms were a mean 56% off those measured for the same bonds at surfaces, at interfaces and in films, mostly too large at charged defects and too small at neutral ones, and its shifts of guests were 89% off. That of Si–H in silicon had the wrong sign, and no metal's line was checked. Au's PAW file holds its 5s and 5p shells frozen. It wasn't tested, but in our tests on gas molecules such files made W's and Pt's 4f shifts 31 and 4% larger than all-electron ΔSCF's in PySCF."], "members": [{"member": "Au_Ti(+1)", "note": "The Au has 6 O at 1.98 Å.", "r²SCAN": 4.29, "HSE06": 4.96, "PBEsol": 3.95}, {"member": "Au_Ti(-1)", "note": "The Au has 6 O at 1.99 to 2.34 Å.", "r²SCAN": 1.82, "HSE06": 2.24, "PBEsol": 1.67}], "agreement": {"margin": 0.1, "all methods": {"on_each_member's_sign": {"agree": 2, "disagree": 0}, "on_each_pair's_order": {"agree": 1, "disagree": 0}}, "HSE06 against r²SCAN": {"on_each_member's_sign": {"agree": 2, "disagree": 0}, "on_each_pair's_order": {"agree": 1, "disagree": 0}, "mean_difference": 0.545, "mean_absolute_difference_as_percent_of_the_mean_size": 17.8, "mean_absolute_difference_in_changes_between_members_as_percent_of_their_mean_size": 10.1}, "PBEsol against r²SCAN": {"on_each_member's_sign": {"agree": 2, "disagree": 0}, "on_each_pair's_order": {"agree": 1, "disagree": 0}, "mean_difference": -0.245, "mean_absolute_difference_as_percent_of_the_mean_size": 8.0, "mean_absolute_difference_in_changes_between_members_as_percent_of_their_mean_size": 7.7}}}]}